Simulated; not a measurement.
{"reaction": "TaHI4 + AlH3 → TaH2I3 + AlH2I", "what": "Exchange of ligands in the gas: I on Ta changes places with H on the Al of AlH3.", "about": "One reaction of two uncharged molecules in the gas. The first is a precursor for atomic layer or chemical vapour deposition, a fragment of one or the product of its earlier exchanges, and the other a co-reactant, etchant, by-product or radical that it may meet. Such reactions run where doses overlap, and are only analogues of those on a surface. The reaction was listed by rule, so the same pair may react faster in another way, and its molecules may never have been made. Each is taken as a monomer, though some, such as BH3 and many of Al's, dimerise. Formulas show which atoms are joined, and no multiple bonds.", "method": {"program": "PySCF 2.15.1, in Gaussian basis sets with density fitting. Elements beyond Kr have scalar-relativistic core potentials, and lighter ones no relativity.", "search": "The learned potential OrbMol-v2 searched each molecule's shapes, conformers and spins. It sought the path from random guesses with the bonds half made, and by drawing the free molecules together, and followed each saddle down on both sides. Isomers of one complex are taken to interconvert freely.", "structures": "The lowest few forms of each molecule and the lowest path's saddles were relaxed in ωB97X-D3(BJ), in def2-TZVP with def2-SVP on C and H. So were that path's intermediates, and the reactants' complex and the deepest one where the potential binds them by over 34 kJ/mol, in one whole spin. That functional also gave the harmonic vibrations (by finite differences), the dipoles, the Mayer bond orders and the Hirshfeld charges, whose free atoms are spherical, spin-restricted Hartree–Fock ones.", "energies": "Single points on those structures in def2-TZVPD, with no counterpoise correction. ωB97M-V is the main method, and each molecule has the spin that is lowest in it. Open shells are unrestricted, and so is a singlet saddle, pair's complex or molecule with a partly filled d shell, where ωB97X-D3(BJ) finds that lower. Those states were tested for stability only in that functional, from which the others start. The d⁰ molecules of Cr, Ru and Os were tested too, unless a doubt says otherwise, but are taken as open shells only where all four functionals prefer that by 8 kJ/mol or more, since exact exchange favours it. Other singlet molecules are restricted and untested. r²SCAN has no exact exchange, and usually puts barriers too low. Spin–orbit coupling is left out, but for the levels of free O, OH and halogen atoms, which are from separate first-order PBE0 runs in our DFT code.", "CCSD(T)": "On restricted Hartree–Fock orbitals with a frozen core, in def2-TZVPP, plus MP2's change on going to def2-QZVPP. It isn't extrapolated to a complete basis. Transition metals' outer s and p shells, and the d shells of Ga to Br and In to I, are correlated in these valence bases with no counterpoise correction, which overbinds their saddles and complexes (by up to 26 kJ/mol, or 39%, in a few tests in MP2).", "thermal_terms": "Ideal gases at 1 bar, of rigid rotors with unscaled harmonic vibrations, each in one conformer. The entropy of modes under about 100 cm⁻¹ is damped by Grimme's formula. All the methods share these terms.", "rates": "Transition-state theory from the free reactants over each saddle, with Eckart's tunnelling. That is in series with their meeting, as hard spheres 5 Å across, and with the products' parting, by detailed balance with such a meeting (or for a single product, with its falling apart at kT/h). They're forward rates, in the limit of high pressure, with any complex in a steady state. An error of 10 kJ/mol changes one eightfold at 300 °C. The shared entropies' error can be tenfold too, and isn't in the spread."}, "known_errors": ["Against measurements on small molecules, ωB97M-V missed three of our five marks. Its reaction enthalpies are off by 7 kJ/mol on average (8%) in 27 cases with no transition metal, which passed, and by 20 (24%) in 14 with one, which missed. Its 16 rates of abstraction are off threefold on average, which passed. Its 12 other rates are off twentyfold, and their changes between like cases by 106%, which missed. The worst are its only two of transition metals: Ti(NMe2)4 with NH3 is ten million times too slow, for no known reason, and Fe(CO)4 with H2, which changes spin, 20,000 times too fast. Its 20 activation energies are off by 7 kJ/mol (42%), which missed. In that order CCSD(T), which lacks that Ti case, is off by 6%, 16%, elevenfold, eightfold and 21%. Four more cases have no calculated rate. Nearly all the rates are of silanes and germanes, and none is of Mo, W, Ru, Rh or Ir, nor of an exchange between centres, a silylation, an addition to an oxo or a transfer of O.", "In 47 random cases with a rate, most of them small, a separate search from other random starts gave one over ten times higher in 1 (2%), by 300,000 times, and over ten times lower in 2.", "DFT refines only the potential's lowest saddle for a stage, unless that fails. "], "molecules": {"TaHI4": {"spin": "singlet", "reacting_bonds": ["Ta–I 2.59 Å, order 1.26"], "charges_e": ["Ta +0.34"], "dipole_D": 0.78, "symmetry_number": 2}, "AlH3": {"spin": "singlet", "reacting_bonds": ["Al–H 1.59 Å, order 0.95"], "charges_e": ["Al +0.49"], "dipole_D": 0.0, "symmetry_number": 6}, "TaH2I3": {"spin": "singlet", "reacting_bonds": ["Ta–H 1.74 Å, order 0.97"], "charges_e": ["Ta +0.38"], "dipole_D": 0.77, "symmetry_number": 2}, "AlH2I": {"spin": "singlet", "reacting_bonds": ["Al–I 2.45 Å, order 1.20"], "charges_e": ["Al +0.46"], "dipole_D": 1.02, "symmetry_number": 2}}, "reaction_enthalpy_at_298_K_kJ_mol": {"ωB97M-V": -22.9, "PW6B95-D3(BJ)": -11.0, "PBE0-D3(BJ)": -15.6, "r²SCAN-D4": -19.1, "CCSD(T)": -13.2, "range": "11.9 kJ/mol, 73% of their mean size", "signs": "agree"}, "of_which_zero_point_kJ_mol": 5.2, "reaction_entropy_at_298_K_J_mol_K": 24.2, "ωB97M-V_reaction_free_energy_at_1_bar_kJ_mol": {"100 °C": -32.4, "200 °C": -35.6, "300 °C": -38.9, "400 °C": -42.3}, "paths": [{"whole_spin": "singlet", "tries": 64, "path": "The lowest found. A lower one may exist.", "stages": [{"no_barrier": "On the potential the free reactants can fall together into an intermediate with both the old and the new bonds with no barrier. ωB97X-D3(BJ) single points at 19 places on that approach, from +5 to -157 kJ/mol over those molecules in their lowest spins, show none over 4 kJ/mol, though one between two of them wouldn't show, and that functional and basis tend to bind more than ωB97M-V does."}, {"saddle_between": "an intermediate with both the old and the new bonds and the products' complex, by descents in DFT", "imaginary_mode_cm-1": "44i", "enthalpy_over_the_free_reactants_at_298_K_kJ_mol": {"ωB97M-V": -90.2, "PW6B95-D3(BJ)": -95.7, "PBE0-D3(BJ)": -94.2, "r²SCAN-D4": -78.9, "CCSD(T)": -88.6, "range": "16.8 kJ/mol, 19% of their mean size", "signs": "agree"}, "of_which_zero_point_kJ_mol": 11.0, "entropy_at_298_K_J_mol_K": -160.4, "parting": ["Ta–I 2.83 Å, order 0.70", "Al–H 2.11 Å, order 0.15"], "forming": ["Ta–H 1.75 Å, order 0.75", "Al–I 2.61 Å, order 0.69"], "other_bonds_between_the_two": ["Ta–Al 3.22 Å, order 0.18", "I–Al 2.71 Å, order 0.53"], "charge_on_the_first_reactants_atoms_e": 0.14, "structure_Å": "Ta 0.00 0.00 0.00; H -0.50 0.65 1.51; I -1.05 -0.20 -2.51; I -1.73 -2.01 0.99; I 1.20 2.26 -0.31; I 1.91 -1.64 0.76; Al -3.07 -0.61 -0.76; H -3.86 0.67 -0.28; H -3.79 -1.74 -1.60; H -1.63 0.63 0.15"}], "lowest_complexes_found": [{"what": "an intermediate with both the old and the new bonds", "enthalpy_over_the_free_reactants_at_298_K_kJ_mol": {"ωB97M-V": -124.3, "PW6B95-D3(BJ)": -133.2, "PBE0-D3(BJ)": -131.3, "r²SCAN-D4": -120.2, "range": "13.0 kJ/mol, 10% of their mean size", "signs": "agree"}, "entropy_at_298_K_J_mol_K": -146.1, "parting": ["Ta–I 2.82 Å, order 0.71", "Al–H 1.70 Å, order 0.39"], "forming": ["Ta–H 1.86 Å, order 0.51", "Al–I 2.61 Å, order 0.65"], "other_bonds_between_the_two": ["Ta–Al 3.01 Å, order 0.30"], "charge_on_the_first_reactants_atoms_e": 0.11}, {"what": "the reactants' complex", "enthalpy_over_the_free_reactants_at_298_K_kJ_mol": {"ωB97M-V": -118.9, "PW6B95-D3(BJ)": -137.4, "PBE0-D3(BJ)": -133.0, "r²SCAN-D4": -125.4, "range": "18.5 kJ/mol, 14% of their mean size", "signs": "agree"}, "entropy_at_298_K_J_mol_K": -160.2, "parting": ["Ta–I 2.64 Å, order 1.29", "Al–H 1.72 Å, order 0.40"], "forming": ["Ta–H 1.88 Å, order 0.50", "Al–I 3.49 Å, order 0.00"], "other_bonds_between_the_two": ["Ta–Al 2.84 Å, order 0.40", "H–Al 1.72 Å, order 0.40"], "charge_on_the_first_reactants_atoms_e": 0.05}, {"what": "the products' complex", "enthalpy_over_the_free_reactants_at_298_K_kJ_mol": {"ωB97M-V": -133.2, "PW6B95-D3(BJ)": -136.8, "PBE0-D3(BJ)": -142.8, "r²SCAN-D4": -131.5, "range": "11.3 kJ/mol, 8% of their mean size", "signs": "agree"}, "entropy_at_298_K_J_mol_K": -150.0, "parting": ["Ta–I 4.70 Å, order 0.03", "Al–H 1.97 Å, order 0.19"], "forming": ["Ta–H 1.78 Å, order 0.74", "Al–I 2.48 Å, order 1.12"], "other_bonds_between_the_two": ["Ta–Al 2.88 Å, order 0.34", "Ta–H 1.82 Å, order 0.58", "I–Al 2.59 Å, order 0.69"], "charge_on_the_first_reactants_atoms_e": 0.04}]}], "rates": {"°C": [100, 200, 300, 400], "log10_rate_constant_cm3_per_molecule_and_s": {"ωB97M-V": [-9.4, -9.3, -9.3, -9.3], "PW6B95-D3(BJ)": [-9.4, -9.3, -9.3, -9.3], "PBE0-D3(BJ)": [-9.4, -9.3, -9.3, -9.3], "r²SCAN-D4": [-9.4, -9.3, -9.3, -9.3], "CCSD(T)": [-9.4, -9.3, -9.3, -9.3], "range": [0.0, 0.0, 0.0, 0.0]}, "ωB97M-V_log10_chance_per_collision": [0.0, 0.0, 0.0, 0.0], "ωB97M-V_limited_at_300_°C_by": "the reactants' meeting, so this is only a ceiling, and the need to line up can make the real rate far lower", "ωB97M-V_tunnelling_factor_at_the_highest_saddle": [1.0, 1.0, 1.0, 1.0]}, "doubts": ["Some of these results are doubtful; see the notes after them."], "notes_on_the_results": {"doubts": ["Its highest saddle lies below the free reactants in electronic energy, where transition-state theory overstates the rate."]}, "run_times": ["search over shapes, conformers and spins, with the learned potential OrbMol-v2, 4 runs (4 to 6 atoms): 10 to 24 s each on 4 vCPUs (AMD EPYC, Intel Xeon).", "ωB97X-D3(BJ) relaxations and vibrations, and single points in four functionals, in PySCF, 3 runs (6 atoms): 465 to 664 s each on 8 vCPUs (AMD EPYC, Intel Xeon).", "ωB97X-D3(BJ) relaxations and vibrations, and single points in four functionals, in PySCF, 2 runs (4 atoms): 15 to 39 s each on 4 vCPUs (AMD EPYC).", "search for a reaction's path, with the learned potential OrbMol-v2 (10 atoms): 178 s on 16 vCPUs (AMD EPYC).", "ωB97X-D3(BJ) single points along a path, in PySCF (10 atoms): 596 s on 8 vCPUs (AMD EPYC).", "ωB97X-D3(BJ) saddle search and vibrations, and single points in four functionals, in PySCF (10 atoms): 4,337 s on 8 vCPUs (AMD EPYC).", "ωB97X-D3(BJ) relaxation of a complex, its vibrations, and single points in four functionals, in PySCF, 3 runs (10 atoms): 1,190 to 1,982 s each on 8 vCPUs (AMD EPYC).", "CCSD(T) in a triple-zeta basis, and MP2 in that and a quadruple-zeta one, in PySCF (10 atoms): 4,117 s on 32 vCPUs (AMD EPYC).", "CCSD(T) in a triple-zeta basis, and MP2 in that and a quadruple-zeta one, in PySCF, 2 runs (6 atoms): 764 to 2,129 s each on 16 vCPUs (AMD EPYC, Intel Xeon).", "CCSD(T) in a triple-zeta basis, and MP2 in that and a quadruple-zeta one, in PySCF, 2 runs (4 atoms): 7 to 31 s each on 4 vCPUs (AMD EPYC).", "search for forms with the ligands in other places, with the learned potential OrbMol-v2 (6 atoms): 19 s on 4 vCPUs (Intel Xeon)."]}